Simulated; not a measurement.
{"series": "Pairs of Al on a site of Si with a defect on a site of C in 4H-SiC, at the charge -1", "what_changes": "the partner", "about": "These values are gathered from the members' own records, and the series may have further members that aren't given here. A pair of members is compared in the methods that have both. The methods disagree on it if two put it in opposite orders, each by more than any stated margin, and it's otherwise too close to tell if one is within that margin. Signs are counted likewise. A percentage is null where the mean size is within the margin. Agreement between methods doesn't show that they're right.", "quantities": [{"quantity": "the relaxation volume with the Fermi level tied to the valence band's edge, in Å³", "methods_and_checks": ["Plane-wave PAW DFT, from supercells' stresses, with each method on its own lattice. Against measurements, and as a share of their mean size, HSE06 missed the volumes of 12 dopants in Si, Ge, GaAs and diamond by 20% on average, the pressure shifts of 16 levels in Si, Ge, GaAs and InP by 19%, and the traceless dipoles of 6 defects in Si and diamond by 26%, with every clear sign right. Most of those levels' shifts are largely the band's own. No other host was checked, and so no oxide or nitride."], "members": [{"member": "B on a site of C", "HSE06": 8.4, "DD-r²SCAN": 8.4, "r²SCAN": 8.3}, {"member": "O on a site of C", "HSE06": 5.7, "DD-r²SCAN": 5.7, "r²SCAN": 5.7}, {"member": "Si on a site of C", "note": "In the search this pair lay above its separated parts at every Fermi level, so it isn't bound, and would last only while they can't move.", "HSE06": 18.6, "DD-r²SCAN": 18.7, "r²SCAN": 18.8}, {"member": "a vacancy of C", "HSE06": 0.8, "DD-r²SCAN": 1.1, "r²SCAN": 1.0}], "agreement": {"margin": 0.7, "all methods": {"on_each_member's_sign": {"agree": 4, "disagree": 0}, "on_each_pair's_order": {"agree": 6, "disagree": 0}}, "DD-r²SCAN against HSE06": {"on_each_member's_sign": {"agree": 4, "disagree": 0}, "on_each_pair's_order": {"agree": 6, "disagree": 0}, "mean_difference": 0.1, "mean_absolute_difference_as_percent_of_the_mean_size": 1.2, "mean_absolute_difference_in_changes_between_members_as_percent_of_their_mean_size": 1.8}, "r²SCAN against HSE06": {"on_each_member's_sign": {"agree": 4, "disagree": 0}, "on_each_pair's_order": {"agree": 6, "disagree": 0}, "mean_difference": 0.075, "mean_absolute_difference_as_percent_of_the_mean_size": 1.5, "mean_absolute_difference_in_changes_between_members_as_percent_of_their_mean_size": 2.0}}}]}